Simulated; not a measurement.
{"film": "amorphous In₂O₃", "defect": "one added Cl", "series": "Added Cl atoms in amorphous In₂O₃, from site to site", "method": "Plane-wave PAW DFT in our DFT code, at the one k-point (¼, ¼, ¼) and at the film's own fixed lattice. r²SCAN found the structures, with the middle of a smooth cutoff at 330 eV in the searches and then at 540 eV. HSE06, DD-PBE0 and HISS are single points at those structures, at 510 eV. DD-PBE0 has 1/ε∞ = 0.243 of exact exchange, by the film's calculated ε∞, and HISS is a double range-separated hybrid. An even number of electrons was relaxed without spin, and then tested for a lower magnetic state in r²SCAN, but not in the hybrids. \"HSE06, relaxed\" is no single point, but has each structure converged again in HSE06. At each charge DFT relaxed starting structures about the site. Where a first round of those gave a form of the wanted sort, with an even number of electrons, a learned potential proposed more. The lowest form of that sort was taken, which needn't be the lowest in the cell. Where hops were searched, it then settled, step by step, into any lower minimum that it reaches with its charge kept, either over less than 0.2 eV or, if that minimum is no hop away, by a way no higher than its lowest hop. The film wasn't annealed about it. Only the ion Cl⁻ was searched, between the film's atoms or in the place of an O that it pushes out. The first starts lay within about 3.5 Å of the chosen O, and were followed wherever they relaxed to. A hop moves the defect by over 1.5 Å, or changes which anions are bonded to each other. It keeps its charge all the way, and in r²SCAN has a barrier back of at least 0.15 eV. Ways on which the charge leaves for a band weren't aimed at, and don't count. A move of under 2.5 Å counts only if the ion both loses a metal and gains one. Changing places with an O was hardly searched. A hop may only cross the void that it's in, and leaving that can take several times as much, so the lowest doesn't show how mobile it is. A hop's barrier is r²SCAN's highest saddle over the start, with no zero-point energy or correction for images. Where it has several, those within 0.1 eV of that one were tested too, and some lower ones, as where its prefactor is large. Its rate adds the waiting time over any of them that lengthens the wait by a quarter or more in some method. An untested one may still be the slowest. A rate is along that one way, and counts no time in any minimum but the start. A hop's end may fall further. A single hop may be undone, so these aren't the activation energies of diffusion. Climbing-image nudged elastic bands (NEBs) ran towards the likeliest neighbouring minima. A saddle was sought at each hump, and any that converged was relaxed down both sides, until saddles, or NEBs with no hump, joined the two ends, or a few rounds had run. The lowest hops found are given, with each sort of end in turn. Rates are from harmonic transition-state theory with quantum modes and no thermal expansion, times Skodje and Truhlar's tunnelling factor for a parabolic barrier. A prefactor is one saddle's rate divided by exp(−barrier/kT), so it includes the zero-point energy, which the barrier leaves out. Every method's rate has r²SCAN's prefactor, in which any other mode within 15 cm⁻¹ of zero counts as 15. The modes are the whole cell's, at the lower cutoff. Structures and charges are r²SCAN's. A way that was still unjoined after a few rounds of NEBs was dropped, unless those put it under every joined hop, in which case more were run. In, Ga and Zn count as bonded to O, F or N within 2.65, 2.35 and 2.5 Å, and to Cl within 0.35 more. Two anions are bonded within 2.1 Å, or 2.3 with Cl. A metal's count of O leaves out an added O₂. Its bond to O is broken or made if it passes that length by 0.15 Å on both sides.", "film's_making": "The film is modelled by 7 cubic, periodic and stoichiometric cells of 180 atoms, with no surface and no hydrogen of their own. A learned potential cooled each from a melt, at 30 K/ps from 1,900 to 700 K, at no pressure. Most compositions were cooled more slowly, but those like this one then tend to crystallise. 5 more of this film's cells were dropped for beginning to crystallise. r²SCAN relaxed the cells to zero pressure, though a cube keeps a shear stress of about 1 GPa, and aged them: it put a vacancy (neutral, and +2) or a proton at each O, or a hydride beside each metal atom, relaxed, undid that and relaxed again, and kept any form that was over 0.04 eV lower with no O–O or metal–metal bond. A wider search can still find lower ones. A sputtered or ALD film isn't made so, and its structure may differ.", "known_errors": "At 14 sites of seven such defects in two compositions, r²SCAN's search was repeated with about twice the starts and paths. Two, of F and Cl in an O's place, found lower starts and hadn't ended. Of the others' 14 lowest barriers, eight stayed within 0.05 eV, and six fell, by 3 to 23%, so a lower hop is often missed. Converged again in cells four times as large, in r²SCAN at the lower cutoff, 13 barriers moved by 0.06 eV (root mean square; 4% of their mean), and one of them by about 20%. Another, which moves 26 atoms, didn't converge there. At the same structures, 94 r²SCAN barriers, none of them O₂'s, differed in VASP by 0.05 eV (root mean square; 4% of their mean), and the oxide ion's by 9%. Against the RPA at the same structures, 131 barriers of F, Cl, N₂ and the oxide ion differed by 8% in r²SCAN, 4% in HSE06, 5% in DD-PBE0 and 14% in HISS (root mean squares, over their mean of 1.3 eV). These defects' prefactors weren't tested, and nor was the harmonic approximation.", "lab_check": "We know of no measured barrier or rate that is surely this defect's, so these values are unchecked.", "cell": {"atoms": "In72 O108", "side_Å": 13.46, "film's_density_g/cm³": 6.77}, "site": "cell 3, site 153, an O that was chosen at random, apart from its cell's others", "charges": [{"charge": "−1", "start": {"it_is": "a chloride ion", "its_anions": [{"atom": "Cl", "its_metals_(and_how_many_O_each_has)": "In at 2.58 Å (5 O), In at 2.60 Å (5 O), In at 2.96 Å (6 O)", "Bader_charge_e": -0.7}]}, "search": "21 relaxations at neighbouring places, 32 NEBs and 11 saddles, some of which may be the same", "hops": [{"hop": "Cl moves to another place", "its_move_Å": 2.32, "its_metals": {"kept": "In", "lost": "In2", "gained": "In2"}, "saddles_on_the_way": 1, "film's_change": {"furthest_move": "Cl by 2.32 Å", "move_over_0.5_Å": "1 Cl, 9 O and 2 In", "bonds_broken": "9 In–O", "bonds_made": "10 In–O"}, "saddle": {"its_unstable_mode_moves_most": "O", "its_anions": [{"atom": "Cl", "its_metals_(and_how_many_O_each_has)": "In at 2.46 Å (4 O), In at 2.47 Å (4 O)", "Bader_charge_e": -0.64}], "moving_O's_metals": "In at 2.02 Å (4 O), In at 2.09 Å (6 O), In at 2.50 Å (5 O), In at 2.52 Å (6 O)", "atoms_within_3.5_Å_of_the_moving_O_xyz": "O 0.00 0.00 0.00; In 1.83 -0.29 0.80; In -1.89 -0.90 -0.11; In -0.24 1.40 2.06; In -0.14 1.06 -2.28; O -2.05 0.77 -1.50; O -1.90 0.03 1.92; O 1.57 1.95 1.02; O 1.95 1.09 -2.29; Cl 1.74 -2.72 0.41; O -1.26 -2.77 -1.26; O -0.36 2.95 -1.44", "imaginary_wavenumber_cm⁻¹": 72}, "end": {"it_is": "a chloride ion", "its_anions": [{"atom": "Cl", "its_metals_(and_how_many_O_each_has)": "In at 2.47 Å (4 O), In at 2.53 Å (4 O), In at 2.98 Å (6 O)", "Bader_charge_e": -0.66}]}, "end_over_the_start_eV": {"r²SCAN": 0.47, "HSE06": 0.61, "DD-PBE0": 0.61, "HISS": 0.72, "HSE06, relaxed": 0.64}, "barrier_eV": {"r²SCAN": 1.0, "HSE06": 1.11, "DD-PBE0": 1.11, "HISS": 1.18, "HSE06, relaxed": 1.13}, "barrier's_range_across_methods": {"eV": 0.18, "percent_of_their_mean": 16}, "zero-point_change_eV": -0.03, "rates": {"100 °C": {"prefactor_THz": 110.0, "log10_of_the_rate_per_second": {"r²SCAN": 0.6, "HSE06": -0.9, "DD-PBE0": -0.9, "HISS": -1.9, "HSE06, relaxed": -1.2}, "range_in_decades": 2.4}, "250 °C": {"prefactor_THz": 110.0, "log10_of_the_rate_per_second": {"r²SCAN": 4.4, "HSE06": 3.4, "DD-PBE0": 3.4, "HISS": 2.7, "HSE06, relaxed": 3.2}, "range_in_decades": 1.7}, "400 °C": {"prefactor_THz": 110.0, "log10_of_the_rate_per_second": {"r²SCAN": 6.6, "HSE06": 5.7, "DD-PBE0": 5.7, "HISS": 5.2, "HSE06, relaxed": 5.6}, "range_in_decades": 1.3}}}, {"hop": "Cl moves to another place", "its_move_Å": 4.27, "its_metals": {"kept": "In", "lost": "In2", "gained": "In3"}, "saddles_on_the_way": 2, "film's_change": {"furthest_move": "Cl by 4.27 Å", "move_over_0.5_Å": "1 Cl, 5 O and 1 In", "bonds_broken": "5 In–O", "bonds_made": "4 In–O"}, "saddle": {"its_unstable_mode_moves_most": "Cl", "its_anions": [{"atom": "Cl", "its_metals_(and_how_many_O_each_has)": "In at 2.42 Å (4 O), In at 2.47 Å (5 O), In at 2.81 Å (5 O), In at 2.83 Å (5 O)", "Bader_charge_e": -0.64}], "atoms_within_3.5_Å_of_the_moving_Cl_xyz": "Cl 0.00 0.00 0.00; In -1.56 1.83 0.23; In 1.54 -1.79 0.71; O 0.79 -1.91 -1.51; O -1.76 0.99 -1.77; In -1.23 -1.32 2.15; O 0.69 -0.59 2.67; In -1.02 -0.92 -2.47; O 1.58 2.39 -0.55; O -2.01 0.86 1.95; O 2.99 -0.12 0.81; O 0.90 2.29 2.13; O 0.02 -2.98 1.43", "imaginary_wavenumber_cm⁻¹": 34}, "end": {"it_is": "a chloride ion", "its_anions": [{"atom": "Cl", "its_metals_(and_how_many_O_each_has)": "In at 2.49 Å (5 O), In at 2.60 Å (5 O), In at 2.64 Å (5 O), In at 2.89 Å (5 O)", "Bader_charge_e": -0.68}]}, "end_over_the_start_eV": {"r²SCAN": 1.86, "HSE06": 1.86, "DD-PBE0": 1.86, "HISS": 1.9, "HSE06, relaxed": 1.86}, "barrier_eV": {"r²SCAN": 2.71, "HSE06": 2.7, "DD-PBE0": 2.71, "HISS": 2.79, "HSE06, relaxed": 2.73}, "barrier's_range_across_methods": {"eV": 0.08, "percent_of_their_mean": 3}, "zero-point_change_eV": 0.0, "rates": {"100 °C": {"prefactor_THz": 2.3, "log10_of_the_rate_per_second": {"r²SCAN": -24.2, "HSE06": -24.2, "DD-PBE0": -24.3, "HISS": -25.3, "HSE06, relaxed": -24.5}, "range_in_decades": 1.1}, "250 °C": {"prefactor_THz": 2.4, "log10_of_the_rate_per_second": {"r²SCAN": -13.7, "HSE06": -13.7, "DD-PBE0": -13.8, "HISS": -14.5, "HSE06, relaxed": -13.9}, "range_in_decades": 0.8}, "400 °C": {"prefactor_THz": 2.5, "log10_of_the_rate_per_second": {"r²SCAN": -7.9, "HSE06": -7.9, "DD-PBE0": -7.9, "HISS": -8.5, "HSE06, relaxed": -8.0}, "range_in_decades": 0.6}}}]}], "note_on_the_runs": "A run of rough relaxations has up to four, with the time of all and the steps of the longest.", "run_times": ["rough r²SCAN relaxations of a search, in our DFT code, 6 runs (181 atoms): 502 to 2,037 s each on 4 vCPUs (AMD EPYC, AMD EPYC 9755, Intel Xeon).", "rough r²SCAN bands, with their saddles and descents, in our DFT code, 32 runs (181 atoms): 542 to 4,483 s each on 4 vCPUs (AMD EPYC, AMD EPYC 9755, Intel Xeon).", "r²SCAN saddle search and single point, in our DFT code, 2 runs (181 atoms): 321 to 484 s each on 8 vCPUs (AMD EPYC, Intel Xeon).", "single points in HSE06, DD-PBE0, HISS, with the search for lower states, in our DFT code, 4 runs (181 atoms): 40 to 53 s each on one H100.", "HSE06 saddle search and single point, in our DFT code, 2 runs (181 atoms): 34 to 41 s each on one H100.", "r²SCAN relaxation and single point, in our DFT code, 2 runs (181 atoms): 241 to 280 s each on 8 vCPUs (AMD EPYC).", "HSE06 relaxation and single point, in our DFT code, 2 runs (181 atoms): 23 to 29 s each on one H100.", "the whole cell's rough r²SCAN force constants, by finite differences, in our DFT code, 3 runs (181 atoms): 221 to 223 s each on one H100."]}